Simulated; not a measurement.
{"material": "Pm-3m SrTiO₃(100) on R-3m NaN₃(01-12)", "family": "junctions of semiconductors and insulators", "design": {"substrate": "NaN3", "film": "SrTiO3", "fit": 1}, "method": "One abrupt interface between two stoichiometric slabs in vacuum, at 0 K, with the film strained to the substrate. Indices are on the axes of each space group's standard setting. Each crystal was relaxed beforehand in r²SCAN+rVV10 in VASP. The learned potential PET-MAD ranked its faces and endings, and with D3 chose the arrangement, and but for magnetic metals and some other magnets set the film's thinning and inner displacements and each slab's far face, which DFT holds as they are. r²SCAN+rVV10 in our DFT code (PAW, 480 eV, dipole correction) relaxed up to 6 Å on each side of the interface, and the same atoms of each slab alone, for up to three pairs of endings. The values are those of the pair with the highest work of separation less the cost of its two cuts, which is the potential's less what the bare slabs gain in DFT. Band edges are those of the unstrained bulk crystals in HSE06, plus any spin–orbit shift from r²SCAN in VASP, lined up by the atoms' potentials in each slab's middle, and followed to the interface along any field there.", "check_against_measurements": {"summary": "The valence offsets were compared with published measurements on 103 pairs, whatever face was measured, and the conduction offsets on 40, many of them derived from measured gaps. They were 0.91 and 0.93 eV off (root mean square). Half of the valence offsets were within 0.38 eV, but 19 missed by over 1 eV, and the worst by 3.9 eV. Sorted afterwards, those with a face that is said to be made neutral by a partly filled plane, or with a warning of a field, did no better than predicting no change, and those with a gap of over 6 eV were about 1.2 eV off. The work and the dipole are unchecked. About a fifth of the library was added after this comparison: most of its magnets, ordered alloys and semimetals, every crystal of over 24 atoms, and those with Pr, Nd or a noble gas.", "properties": {"valence offset": {"bar": "missed, with a mean error in a change of 0.92 eV, against a bar of 0.35 and 1.76 for predicting no change", "least_change_taken_as_resolved": "0.95 eV"}, "conduction offset": {"bar": "missed, with a mean error in a change of 0.70 eV, against a bar of 0.35 and 1.42 for predicting no change", "least_change_taken_as_resolved": "0.95 eV"}}}, "known_limit": "Our DFT code often warns that a k-mesh, which is shifted off Γ, lacks the crystal's symmetry. For 107 bulk crystals with that warning, the HSE06 gaps were within 0.1 eV of VASP's. Its effect on the slabs is untested.", "warnings": ["Nothing tests how far the two crystals would react in time, or whether this interface could be grown. Other faces, endings or oxygen contents can give very different values."], "caution": "Some of these results are doubtful; see the notes after them.", "substrate": {"formula": "NaN3", "space_group": "R-3m", "lattice_lengths_A": [3.551, 3.551, 15.253], "face": "(01-12)", "cells_in_the_ending": 1, "outer_planes_before_relaxing": "N, NaN at 0.4 Å, N at 0.9 Å, N at 2.9 Å", "on_the_relaxed_bare_face": "each element's outermost atom lies at a depth of 0.0 Å for N and 0.3 Å for Na", "hse06_gap_eV": 5.24, "r2scan_rvv10_gap_without_spin_orbit_coupling_eV": 4.34, "spin_orbit_coupling_included": false, "bare_ionisation_energy_eV": 5.93, "bare_electron_affinity_eV": 0.69}, "film": {"formula": "SrTiO3", "space_group": "Pm-3m", "lattice_lengths_A": [3.902, 3.902, 3.902], "face": "(100)", "cells_in_the_ending": 1, "outer_planes_before_relaxing": "TiO₂, SrO at 2.0 Å", "on_the_relaxed_bare_face": "each element's outermost atom lies at a depth of 0.0 Å for O, 0.1 Å for Ti and 1.8 Å for Sr", "note": "The lattice lengths are the unstrained crystal's, and the bare levels the strained film's.", "hse06_gap_eV": 3.34, "r2scan_rvv10_gap_without_spin_orbit_coupling_eV": 2.27, "spin_orbit_coupling_included": true, "bare_ionisation_energy_eV": 7.12, "bare_electron_affinity_eV": 3.79}, "fit": "4 cells of SrTiO₃(100) on 3 of NaN₃(01-12), with [011] along [01-1-1], in 58.4 Å² and 184 atoms; the film is strained by −0.7% and −3.5% in the plane and +1.5% along its normal", "values": {"valence_offset_eV": 0.04, "conduction_offset_eV": -1.86, "work_of_separation_J_per_m2": 0.78, "shortest_distance_across_A": 2.31, "interface_dipole_eV": 1.23, "alignment": "between types I and II, as the two valence edges are nearly level"}, "standard_errors": {}, "definitions": {"valence_offset_eV": "The film's valence edge less the substrate's.", "conduction_offset_eV": "The film's conduction edge less the substrate's.", "work_of_separation_J_per_m2": "The energy to part the interface into two relaxed slabs, with the film still strained.", "shortest_distance_across_A": "The shortest distance between an atom of the substrate and one of the film.", "interface_dipole_eV": "How far joining raises the film's levels against the substrate's, from where a common vacuum level puts them."}, "search": ["the learned potential PET-MAD, with D3's dispersion, relaxed 32 placings of 2 pairs of endings, and has a work of separation of 0.83 J/m² for this one", "NaN₃ ends, before relaxing and in one cell of its face, in N, NaN at 0.4 Å, N at 0.9 Å, N at 2.9 Å", "SrTiO₃ ends, before relaxing and in one cell of its face, in TiO₂, SrO at 2.0 Å"], "other_endings": ["in the same DFT with SrTiO₃ ending in SrO, TiO₂ at 2.0 Å, which ranks 0.39 J/m² behind: valence offset +1.33 eV, conduction offset −0.57 eV, dipole −0.21 eV and work of separation 0.40 J/m², with a bare ionisation energy of 4.38 eV for SrTiO₃ and O–Na nearest across (its joined cell's furthest atom, of N, moved 0.93 Å)"], "bonding": "shortest distance across 2.31 Å (Ti–N, the film's atom first); contacts within 1.17 times their covalent radii and 0.7 Å of both atoms' shortest: Ti–N 5.1 per nm² at 2.31–2.34 Å, O–Na 6.8 per nm² at 2.38–2.51 Å, Ti–Na 1.7 per nm² at 2.99 Å", "structure": {"cell_A": [[0.0, 5.482, 0.0], [-10.654, 0.0, 0.0], [0.0, 0.0, 51.2]], "symbols": "N Na N N N Na N N N Na N N N Na N N N Na N N N Na N N N Na N N N Na N N N Na N N N Na N N N Na N N N Na N N N Na N N N Na N N N Na N N N Na N N N Na N N N Na N N N Na N N N Na N N N Na N N Sr O Ti O O Sr O Ti O O Sr O Ti O O Sr O Ti O O Sr O Ti O O Sr O Ti O O Sr O Ti O O Sr O Ti O O Sr O Ti O O Sr O Ti O O Sr O Ti O O Sr O Ti O O Sr O Ti O O Sr O Ti O O Sr O Ti O O Sr O Ti O O Sr O Ti O O Sr O Ti O O Sr O Ti O O Sr O Ti O O", "substrate_atoms": 84, "positions_from_the_learned_potential_A": [[-5.34, 2.36, 6.76], [-7.11, 3.95, 7.09], [-5.34, 1.23, 7.05], [-5.33, 0.09, 7.35], [-7.11, 3.57, 9.53], [-5.33, 5.21, 9.87], [-7.11, 2.47, 9.92], [-7.1, 1.36, 10.3], [-5.33, 4.72, 12.31], [-7.1, 0.88, 12.75], [-5.33, 3.62, 12.75], [-5.33, 2.53, 13.19], [-7.1, 0.38, 15.16], [-5.33, 2.03, 15.6], [-7.1, 4.77, 15.6], [-7.1, 3.68, 16.04], [-5.33, 1.53, 18.01], [-7.1, 3.18, 18.46], [-5.33, 0.44, 18.46], [-5.33, 4.83, 18.9], [-7.12, 2.71, 21.0], [-5.32, 4.33, 21.26], [-7.11, 1.58, 21.32], [-7.11, 0.45, 21.64], [-5.33, 3.96, 24.38], [-7.07, 0.05, 24.12], [-5.32, 2.8, 24.11], [-5.31, 1.69, 23.82], [-1.79, 2.36, 6.76], [-3.56, 3.95, 7.09], [-1.79, 1.23, 7.05], [-1.78, 0.09, 7.35], [-3.56, 3.57, 9.53], [-1.78, 5.21, 9.87], [-3.56, 2.47, 9.92], [-3.55, 1.36, 10.3], [-1.78, 4.72, 12.31], [-3.55, 0.88, 12.75], [-1.78, 3.62, 12.75], [-1.78, 2.53, 13.19], [-3.55, 0.38, 15.16], [-1.78, 2.03, 15.6], [-3.55, 4.77, 15.6], [-3.55, 3.68, 16.04], [-1.78, 1.53, 18.01], [-3.55, 3.18, 18.46], [-1.78, 0.44, 18.46], [-1.78, 4.83, 18.9], [-3.54, 2.7, 21.0], [-1.72, 4.39, 21.31], [-3.53, 1.57, 21.32], [-3.53, 0.45, 21.64], [-1.66, 4.03, 23.76], [-3.57, 0.03, 24.11], [-1.95, 2.96, 24.13], [-2.21, 1.88, 24.5], [-8.89, 2.36, 6.76], [-0.01, 3.95, 7.09], [-8.89, 1.23, 7.05], [-8.88, 0.09, 7.35], [-0.01, 3.57, 9.53], [-8.88, 5.21, 9.87], [-0.0, 2.47, 9.92], [-10.65, 1.36, 10.3], [-8.88, 4.72, 12.31], [-10.65, 0.88, 12.75], [-8.88, 3.62, 12.75], [-8.88, 2.53, 13.19], [-10.65, 0.38, 15.16], [-8.88, 2.03, 15.6], [-10.65, 4.77, 15.6], [-10.65, 3.68, 16.04], [-8.88, 1.53, 18.01], [-10.65, 3.18, 18.46], [-8.88, 0.44, 18.46], [-8.88, 4.83, 18.9], [-10.65, 2.74, 20.87], [-8.93, 4.4, 21.31], [-10.65, 1.68, 21.37], [-0.0, 0.63, 21.88], [-8.99, 4.05, 23.77], [-10.65, 0.54, 24.43], [-8.7, 2.98, 24.12], [-8.43, 1.9, 24.48], [-7.98, 4.3, 44.26], [-7.99, 1.55, 44.44], [-7.98, 1.56, 42.51], [-6.65, 0.18, 42.47], [-9.32, 0.18, 42.47], [-7.98, 4.3, 40.45], [-7.98, 1.55, 40.48], [-7.99, 1.56, 38.52], [-6.65, 0.19, 38.52], [-9.32, 0.19, 38.52], [-7.99, 4.3, 36.54], [-7.99, 1.56, 36.54], [-7.99, 1.56, 34.56], [-6.65, 0.19, 34.56], [-9.32, 0.19, 34.56], [-7.99, 4.3, 32.58], [-7.99, 1.56, 32.58], [-7.99, 1.55, 30.6], [-6.47, 0.36, 30.62], [-9.14, 0.01, 30.65], [-7.97, 4.31, 28.55], [-7.98, 1.44, 28.62], [-8.06, 1.57, 26.7], [-6.66, 0.18, 26.5], [-9.32, 0.17, 26.57], [-2.65, 4.3, 44.26], [-2.66, 1.55, 44.44], [-2.65, 1.56, 42.51], [-1.33, 0.18, 42.47], [-3.99, 0.18, 42.47], [-2.66, 4.3, 40.45], [-2.66, 1.55, 40.48], [-2.66, 1.56, 38.52], [-1.33, 0.19, 38.52], [-3.99, 0.19, 38.52], [-2.66, 4.3, 36.54], [-2.66, 1.56, 36.54], [-2.66, 1.56, 34.56], [-1.33, 0.19, 34.56], [-3.99, 0.19, 34.56], [-2.66, 4.3, 32.58], [-2.66, 1.56, 32.58], [-2.68, 1.55, 30.59], [-1.15, 0.36, 30.66], [-3.81, 5.48, 30.64], [-2.72, 4.3, 28.53], [-2.67, 1.43, 28.62], [-2.68, 1.56, 26.69], [-1.28, 0.17, 26.57], [-3.95, 0.18, 26.5], [-10.65, 1.56, 44.26], [-10.65, 4.29, 44.44], [-10.65, 4.3, 42.51], [-9.32, 2.92, 42.47], [-1.33, 2.92, 42.47], [-10.65, 1.56, 40.45], [-10.65, 4.3, 40.48], [-10.65, 4.3, 38.52], [-9.32, 2.93, 38.52], [-1.33, 2.93, 38.52], [-10.65, 1.56, 36.54], [-10.65, 4.3, 36.54], [-10.65, 4.3, 34.56], [-9.32, 2.93, 34.56], [-1.33, 2.93, 34.56], [-10.65, 1.56, 32.58], [-10.65, 4.3, 32.58], [-0.01, 4.32, 30.66], [-9.48, 2.76, 30.57], [-1.49, 3.09, 30.56], [-0.02, 1.56, 28.6], [-10.64, 4.44, 28.69], [-0.03, 4.3, 26.88], [-9.32, 2.95, 26.85], [-1.29, 2.93, 26.86], [-5.32, 1.56, 44.26], [-5.32, 4.29, 44.44], [-5.32, 4.3, 42.51], [-3.99, 2.92, 42.47], [-6.65, 2.92, 42.47], [-5.32, 1.56, 40.45], [-5.32, 4.3, 40.48], [-5.32, 4.3, 38.52], [-3.99, 2.93, 38.52], [-6.65, 2.93, 38.52], [-5.32, 1.56, 36.54], [-5.32, 4.3, 36.54], [-5.32, 4.3, 34.56], [-3.99, 2.93, 34.56], [-6.65, 2.93, 34.56], [-5.32, 1.56, 32.58], [-5.32, 4.3, 32.58], [-5.33, 4.31, 30.59], [-4.16, 2.75, 30.55], [-6.82, 3.1, 30.56], [-5.34, 1.56, 28.48], [-5.32, 4.4, 28.59], [-5.37, 4.3, 26.64], [-3.96, 2.91, 26.74], [-6.65, 2.91, 26.74]], "relaxed_positions_A": [[-5.34, 2.36, 6.76], [-7.11, 3.95, 7.09], [-5.34, 1.23, 7.05], [-5.33, 0.09, 7.35], [-7.11, 3.57, 9.53], [-5.33, 5.21, 9.87], [-7.11, 2.47, 9.92], [-7.1, 1.36, 10.3], [-5.33, 4.72, 12.31], [-7.1, 0.88, 12.75], [-5.33, 3.62, 12.75], [-5.33, 2.53, 13.19], [-7.1, 0.38, 15.16], [-5.33, 2.03, 15.6], [-7.1, 4.77, 15.6], [-7.1, 3.68, 16.04], [-5.33, 1.53, 18.01], [-7.1, 3.18, 18.46], [-5.33, 0.44, 18.46], [-5.33, 4.83, 18.9], [-7.12, 2.73, 21.01], [-5.33, 4.35, 21.3], [-7.12, 1.6, 21.31], [-7.12, 0.46, 21.6], [-5.33, 3.96, 24.3], [-7.08, 0.03, 24.12], [-5.33, 2.8, 24.05], [-5.33, 1.68, 23.79], [-1.79, 2.36, 6.76], [-3.56, 3.95, 7.09], [-1.79, 1.23, 7.05], [-1.78, 0.09, 7.35], [-3.56, 3.57, 9.53], [-1.78, 5.21, 9.87], [-3.56, 2.47, 9.92], [-3.55, 1.36, 10.3], [-1.78, 4.72, 12.31], [-3.55, 0.88, 12.75], [-1.78, 3.62, 12.75], [-1.78, 2.53, 13.19], [-3.55, 0.38, 15.16], [-1.78, 2.03, 15.6], [-3.55, 4.77, 15.6], [-3.55, 3.68, 16.04], [-1.78, 1.53, 18.01], [-3.55, 3.18, 18.46], [-1.78, 0.44, 18.46], [-1.78, 4.83, 18.9], [-3.54, 2.73, 21.01], [-1.72, 4.41, 21.32], [-3.53, 1.59, 21.31], [-3.53, 0.46, 21.6], [-1.64, 4.06, 23.76], [-3.57, 0.03, 24.12], [-1.94, 2.98, 24.09], [-2.22, 1.89, 24.42], [-8.89, 2.36, 6.76], [-0.01, 3.95, 7.09], [-8.89, 1.23, 7.05], [-8.88, 0.09, 7.35], [-0.01, 3.57, 9.53], [-8.88, 5.21, 9.87], [-0.0, 2.47, 9.92], [-10.65, 1.36, 10.3], [-8.88, 4.72, 12.31], [-10.65, 0.88, 12.75], [-8.88, 3.62, 12.75], [-8.88, 2.53, 13.19], [-10.65, 0.38, 15.16], [-8.88, 2.03, 15.6], [-10.65, 4.77, 15.6], [-10.65, 3.68, 16.04], [-8.88, 1.53, 18.01], [-10.65, 3.18, 18.46], [-8.88, 0.44, 18.46], [-8.88, 4.83, 18.9], [-10.66, 2.76, 20.86], [-8.94, 4.41, 21.32], [-10.66, 1.7, 21.36], [-0.0, 0.64, 21.87], [-9.02, 4.06, 23.77], [-10.66, 0.58, 24.43], [-8.71, 2.98, 24.09], [-8.43, 1.89, 24.42], [-7.98, 4.31, 44.23], [-7.98, 1.56, 44.41], [-7.98, 1.56, 42.48], [-6.65, 0.19, 42.44], [-9.31, 0.19, 42.44], [-7.98, 4.31, 40.42], [-7.98, 1.56, 40.45], [-7.98, 1.56, 38.49], [-6.65, 0.19, 38.49], [-9.31, 0.19, 38.49], [-7.98, 4.3, 36.51], [-7.98, 1.56, 36.51], [-7.98, 1.56, 34.53], [-6.65, 0.19, 34.53], [-9.31, 0.19, 34.53], [-7.98, 4.3, 32.54], [-7.98, 1.56, 32.54], [-7.98, 1.55, 30.57], [-6.47, 0.37, 30.59], [-9.14, 0.03, 30.61], [-7.96, 4.3, 28.51], [-7.98, 1.46, 28.58], [-8.01, 1.55, 26.67], [-6.7, 0.19, 26.46], [-9.38, 0.22, 26.54], [-2.65, 4.31, 44.23], [-2.65, 1.56, 44.41], [-2.65, 1.56, 42.48], [-1.32, 0.19, 42.44], [-3.99, 0.19, 42.44], [-2.65, 4.31, 40.42], [-2.65, 1.56, 40.45], [-2.65, 1.56, 38.49], [-1.32, 0.19, 38.49], [-3.99, 0.19, 38.49], [-2.65, 4.3, 36.51], [-2.65, 1.56, 36.51], [-2.65, 1.56, 34.53], [-1.32, 0.19, 34.53], [-3.99, 0.19, 34.53], [-2.65, 4.3, 32.54], [-2.65, 1.56, 32.54], [-2.67, 1.54, 30.57], [-1.15, 0.36, 30.62], [-3.81, 5.49, 30.6], [-2.7, 4.29, 28.51], [-2.67, 1.44, 28.58], [-2.64, 1.54, 26.67], [-1.33, 0.18, 26.52], [-4.0, 0.22, 26.46], [-10.64, 1.57, 44.23], [-10.65, 4.3, 44.41], [-10.64, 4.31, 42.48], [-9.31, 2.93, 42.44], [-1.32, 2.93, 42.44], [-10.64, 1.56, 40.42], [-10.65, 4.3, 40.45], [-10.65, 4.3, 38.49], [-9.31, 2.93, 38.49], [-1.32, 2.93, 38.49], [-10.65, 1.56, 36.51], [-10.65, 4.3, 36.51], [-10.65, 4.3, 34.53], [-9.31, 2.93, 34.53], [-1.32, 2.93, 34.53], [-10.65, 1.56, 32.54], [-10.65, 4.3, 32.54], [0.0, 4.31, 30.62], [-9.47, 2.77, 30.54], [-1.49, 3.09, 30.53], [-0.0, 1.56, 28.55], [-10.65, 4.44, 28.65], [0.0, 4.28, 26.83], [-9.33, 2.97, 26.8], [-1.31, 2.94, 26.8], [-5.31, 1.57, 44.23], [-5.32, 4.3, 44.41], [-5.31, 4.31, 42.48], [-3.99, 2.93, 42.44], [-6.65, 2.93, 42.44], [-5.32, 1.56, 40.42], [-5.32, 4.3, 40.45], [-5.32, 4.3, 38.49], [-3.99, 2.93, 38.49], [-6.65, 2.93, 38.49], [-5.32, 1.56, 36.51], [-5.32, 4.3, 36.51], [-5.32, 4.3, 34.53], [-3.99, 2.93, 34.53], [-6.65, 2.93, 34.53], [-5.32, 1.56, 32.54], [-5.32, 4.3, 32.54], [-5.33, 4.31, 30.57], [-4.15, 2.77, 30.52], [-6.82, 3.1, 30.53], [-5.33, 1.55, 28.45], [-5.33, 4.41, 28.55], [-5.32, 4.27, 26.62], [-3.97, 2.95, 26.7], [-6.66, 2.93, 26.7]], "largest_force_eV_per_A": 0.212}, "notes_on_the_results": {"warnings": ["The slab of SrTiO₃ carries a field, by which its levels are put 0.14 eV higher at the interface than in its middle. The values are less sure for that.", "In the slab of SrTiO₃, the elements' potentials have shifted from the bulk's by amounts that differ by 0.27 eV, and their mean places its edges."]}, "run_times": ["structure search with the learned potential PET-MAD and D3 (184 atoms): 891 s on 16 vCPUs (AMD EPYC).", "r²SCAN+rVV10 potentials and edges of a bulk crystal in our DFT code, 2 runs (4 to 5 atoms): 3 to 4 s each on 16 vCPUs (AMD EPYC).", "HSE06 band edges of a bulk crystal in our DFT code, 2 runs (4 to 5 atoms): 5 to 7 s each on 16 vCPUs (AMD EPYC, Intel Xeon).", "r²SCAN+rVV10 relaxation of a slab in our DFT code, 5 runs (84 to 184 atoms): 56 to 1,266 s each on 16 vCPUs (AMD EPYC, Intel Xeon).", "r²SCAN+rVV10 single point of a slab in our DFT code, 5 runs (84 to 184 atoms): 15 to 139 s each on 16 vCPUs (AMD EPYC, Intel Xeon)."]}